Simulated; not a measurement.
{"series": "Adsorption of Co(CO)3(NO) on monoclinic HfO₂(-111)", "what_changes": "how the surface is ended", "about": "These values are gathered from the members' own records, and the series may have further members that aren't given here. A pair of members is compared in the methods that have both. The methods disagree on it if two put it in opposite orders, each by more than any stated margin, and it's otherwise too close to tell if one is within that margin. Signs are counted likewise. A percentage is null where the mean size is within the margin. Agreement between methods doesn't show that they're right.", "quantities": [{"quantity": "adsorption energy, in eV", "methods_and_checks": ["Plane-wave PAW DFT, with one adsorbate in a periodic slab's cell. A learned potential proposed the poses, r²SCAN+rVV10 relaxed the best, and the other functionals took its lowest structure, which they relaxed again on metals and left as it was elsewhere, so another form may be lower in them. Each value is for the lowest structure found in which the adsorbate stays whole, counted from the clean slab and the free adsorbate, and is negative for binding. A member that reacted in every start, or in effect in its lowest structure, is missing. Reactions weren't searched for and no barrier was calculated, so a member with no remark on a lower product may be only metastable too. Members can also differ in their cell, as each one's coverage shows, and unlike surfaces in their slab's thickness and in how fully they're ended."], "members": [{"member": "bare monoclinic HfO₂(-111)", "note": "0.8 per nm²; O bonded to the surface's Hf at 2.16 Å; its class is unchecked against measurements", "r²SCAN+rVV10": -1.47, "rev-vdW-DF2": -1.01, "RPBE-D3": -0.58, "HSE06-D3": -1.58, "ωB97M-V": -1.5}, {"member": "fluorinated monoclinic HfO₂(-111), with 18.3 F per nm²", "note": "0.8 per nm²; no bond to the surface; counted from a metastable form of the clean slab; its class is unchecked against measurements", "r²SCAN+rVV10": -0.59, "rev-vdW-DF2": -0.41, "RPBE-D3": -0.43, "HSE06-D3": -0.61, "ωB97M-V": -0.6}, {"member": "hydroxylated monoclinic HfO₂(-111), with 2.3 terminal OH and 2.3 bridging OH per nm²", "note": "0.8 per nm²; O bonded to the surface's Hf at 2.26 Å, with 1 O–H bond of the slab opened; its class is unchecked against measurements", "r²SCAN+rVV10": -1.03, "rev-vdW-DF2": -0.6, "RPBE-D3": -0.17, "HSE06-D3": -0.97, "ωB97M-V": -0.9}], "agreement": {"margin": 0.05, "all methods": {"on_each_member's_sign": {"agree": 3, "disagree": 0}, "on_each_pair's_order": {"agree": 2, "disagree": 1}}, "rev-vdW-DF2 against r²SCAN+rVV10": {"on_each_member's_sign": {"agree": 3, "disagree": 0}, "on_each_pair's_order": {"agree": 3, "disagree": 0}, "mean_difference": 0.357, "mean_absolute_difference_as_percent_of_the_mean_size": 34.6, "mean_absolute_difference_in_changes_between_members_as_percent_of_their_mean_size": 31.8}, "RPBE-D3 against r²SCAN+rVV10": {"on_each_member's_sign": {"agree": 3, "disagree": 0}, "on_each_pair's_order": {"agree": 2, "disagree": 1}, "mean_difference": 0.637, "mean_absolute_difference_as_percent_of_the_mean_size": 61.8, "mean_absolute_difference_in_changes_between_members_as_percent_of_their_mean_size": 83.0}, "HSE06-D3 against r²SCAN+rVV10": {"on_each_member's_sign": {"agree": 3, "disagree": 0}, "on_each_pair's_order": {"agree": 3, "disagree": 0}, "mean_difference": -0.0233, "mean_absolute_difference_as_percent_of_the_mean_size": 6.1, "mean_absolute_difference_in_changes_between_members_as_percent_of_their_mean_size": 19.3}, "ωB97M-V against r²SCAN+rVV10": {"on_each_member's_sign": {"agree": 3, "disagree": 0}, "on_each_pair's_order": {"agree": 3, "disagree": 0}, "mean_difference": 0.03, "mean_absolute_difference_as_percent_of_the_mean_size": 5.5, "mean_absolute_difference_in_changes_between_members_as_percent_of_their_mean_size": 18.2}}}]}